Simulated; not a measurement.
{"material": "Im-3m Ra(110) on Ama2 Sr₂SnS₄(100)", "family": "metals on semiconductors and insulators", "design": {"substrate": "Sr2SnS4", "film": "Ra", "fit": 1}, "method": "One abrupt interface between two stoichiometric slabs in vacuum, at 0 K, with the film strained to the substrate. Indices are on the axes of each space group's standard setting. Each crystal was relaxed beforehand in r²SCAN+rVV10 in VASP. The learned potential PET-MAD ranked its faces and endings, and with D3 chose the arrangement, and but for magnetic metals and some other magnets set the film's thinning and inner displacements and each slab's far face, which DFT holds as they are. r²SCAN+rVV10 in our DFT code (PAW, 480 eV, dipole correction) relaxed up to 6 Å on each side of the interface, and the same atoms of each slab alone, for up to three pairs of endings. The values are those of the pair with the highest work of separation less the cost of its two cuts, which is the potential's less what the bare slabs gain in DFT. Band edges are those of the unstrained bulk crystals in HSE06, plus any spin–orbit shift from r²SCAN in VASP, lined up by the atoms' potentials in each slab's middle, and followed to the interface along any field there.", "check_against_measurements": {"summary": "The barriers were compared with published measurements on 249 pairs, whatever face was measured and with a pair's two barriers related by its measured gap, and were 0.45 eV off for electrons and 0.53 for holes (root mean square), with the largest misses on wide gaps. Their differences between two substrates under one metal beat predicting none, though for electrons only narrowly without the gaps of over 5 eV, but those between two metals on one substrate didn't: they were 0.44 eV off against 0.38, though 70% of those measured at 0.2 eV or more had the right sign. The works were compared with those of 62 pairs, mostly from liquid drops on ceramics or glass and then raised by 28% (the median by which the solid metals' calculated surface energies exceed their liquids' measured surface tensions), and were 0.76 J/m² too high on average, most of all on nitrides, SiC and diamond, and their differences were worse than predicting none (1.04 against 0.54 J/m²). The dipole is unchecked. Where two metals' barriers were calculated to differ by 0.65 eV or more, the measured difference was typically a third of that, so a ranking of metals is the calculation's, and may not hold in real contacts. The 25 electron barriers that were calculated at 0.6 eV or less, with 1.5 eV or more for holes, were 0.5 eV too low on average. About a fifth of the library was added after this comparison: most of its magnets, ordered alloys and semimetals, every crystal of over 24 atoms, and those with Pr, Nd or a noble gas. Eleven electron barriers with those metals, seven of them Cr's, were then 0.77 eV off, or 0.43 without Cr on BN, which was 2.2 eV too low. Three more were stopped unfinished.", "properties": {"electron barrier": {"bar": "missed, with an error in a change of substrate of 0.63 eV, against a bar of 0.40 and 1.31 for predicting no change", "least_change_taken_as_resolved": "0.65 eV"}, "hole barrier": {"bar": "missed, with an error in a change of substrate of 0.80 eV, against a bar of 0.40 and 1.71 for predicting no change", "least_change_taken_as_resolved": "0.8 eV"}}, "failed": {"a barrier's change between two metals on one substrate": "an error of 0.44 eV, against a bar of 0.40 and 0.38 for predicting no change", "work of separation": "an error in a change of 1.04 J/m², against a bar of 0.45 and 0.54 for predicting no change"}}, "known_limit": "Against measurements of liquid metals on crystals with a gap, this method's works of separation did worse than predicting no change. They are those of ideal, clean faces, and can be many times the measured ones, above all on diamond, SiC and nitrides.", "warnings": ["Nothing tests how far the two crystals would react in time, or whether this interface could be grown. Other faces, endings or oxygen contents can give very different values."], "caution": "Some of these results are doubtful; see the notes after them.", "substrate": {"formula": "Sr2SnS4", "space_group": "Ama2", "lattice_lengths_A": [9.994, 10.327, 7.275], "face": "(100)", "cells_in_the_ending": 2, "outer_planes_before_relaxing": "Sr, S₂ at 0.5 Å, Sr₂Sn₂S₄ at 2.5 Å", "on_the_relaxed_bare_face": "each element's outermost atom lies at a depth of 0.0 Å for Sr, 0.2 Å for S and 2.0 Å for Sn", "hse06_gap_eV": 3.59, "r2scan_rvv10_gap_without_spin_orbit_coupling_eV": 3.03, "spin_orbit_coupling_included": true, "bare_ionisation_energy_eV": 5.59, "bare_electron_affinity_eV": 2.01}, "film": {"formula": "Ra", "space_group": "Im-3m", "lattice_lengths_A": [5.197, 5.197, 5.197], "face": "(110)", "cells_in_the_ending": 1, "outer_planes_before_relaxing": "Ra, Ra at 3.7 Å", "note": "The lattice lengths are the unstrained crystal's, and the bare levels the strained film's.", "bare_work_function_eV": 2.36}, "fit": "4 cells of Ra(110) on 2 of Sr₂SnS₄(100), with [1-10] along [001], in 75.1 Å² and 72 atoms; the film is strained by −0.6% and −1.0% in the plane and +0.2% along its normal", "values": {"electron_barrier_eV": 0.81, "hole_barrier_eV": 2.77, "work_of_separation_J_per_m2": 1.66, "shortest_distance_across_A": 2.99, "interface_dipole_eV": -0.46}, "standard_errors": {}, "definitions": {"electron_barrier_eV": "The substrate's conduction edge less the Fermi level.", "hole_barrier_eV": "The Fermi level less the substrate's valence edge.", "work_of_separation_J_per_m2": "The energy to part the interface into two relaxed slabs, with the film still strained.", "shortest_distance_across_A": "The shortest distance between an atom of the substrate and one of the film.", "interface_dipole_eV": "How far joining raises the film's levels against the substrate's, from where a common vacuum level puts them."}, "search": ["the learned potential PET-MAD, with D3's dispersion, relaxed 32 placings, and has a work of separation of 1.78 J/m² for this one", "Sr₂SnS₄(100) is made neutral by a partly filled outer plane, and ends, before relaxing and in 2 cells of its face, in Sr, S₂ at 0.5 Å, Sr₂Sn₂S₄ at 2.5 Å"], "other_endings": [], "bonding": "shortest distance across 2.99 Å (Ra–S, the film's atom first); contacts within 1.17 times their covalent radii and 0.7 Å of both atoms' shortest: Ra–S 13.3 per nm² at 2.99–3.64 Å, Ra–Sn 1.3 per nm² at 3.53 Å", "structure": {"cell_A": [[4.19, 5.947, 0.0], [-8.442, 5.947, 0.0], [0.0, 0.0, 46.08]], "symbols": "Sr S S Sr Sn S S Sr Sn S S S S Sr Sr S S Sr Sn S S Sr Sn S S S S Sr Sr S S Sr Sn S S Sr Sn S S S S Sr Sr S S Sr Sn S S Sr Sn S S S S Sr Ra Ra Ra Ra Ra Ra Ra Ra Ra Ra Ra Ra Ra Ra Ra Ra", "substrate_atoms": 56, "positions_from_the_learned_potential_A": [[-4.18, 11.74, 6.73], [-5.47, 6.17, 7.02], [1.4, 6.45, 6.9], [0.52, 4.48, 8.97], [-4.41, 7.52, 8.7], [0.22, 1.63, 8.84], [-4.81, 9.91, 8.83], [-5.49, 4.1, 9.23], [-2.21, 1.81, 8.82], [-2.03, 7.35, 8.56], [-2.57, 4.15, 8.79], [-5.09, 6.59, 10.83], [1.19, 6.66, 10.83], [0.01, 0.02, 11.3], [-2.13, 6.02, 11.26], [-0.51, 3.34, 11.86], [-2.63, 9.28, 11.86], [-4.58, 8.02, 13.81], [0.32, 4.46, 13.81], [-7.08, 6.63, 13.81], [2.67, 4.9, 13.81], [-2.45, 2.07, 13.81], [-5.99, 4.46, 13.81], [-0.76, 6.63, 13.81], [-3.64, 4.9, 13.81], [-0.51, 3.34, 15.76], [-2.63, 9.28, 15.76], [4.19, 5.94, 16.31], [-2.13, 5.94, 16.31], [-5.13, 6.59, 16.86], [1.19, 6.59, 16.86], [0.65, 4.34, 18.81], [-4.35, 7.75, 18.81], [0.18, 1.51, 18.81], [-4.73, 10.11, 18.81], [-5.66, 4.34, 18.81], [-2.22, 1.81, 18.81], [-1.94, 7.46, 18.81], [-2.61, 4.17, 18.81], [-5.25, 6.57, 20.71], [1.16, 6.51, 20.75], [-4.14, 11.8, 21.3], [-1.95, 6.23, 21.41], [0.19, 2.68, 22.65], [-2.85, 9.13, 21.98], [-5.31, 8.06, 23.29], [0.59, 4.01, 24.75], [-6.19, 5.87, 25.28], [2.73, 5.03, 23.67], [-2.55, 1.85, 23.4], [-1.51, 9.45, 24.03], [-0.67, 6.2, 24.41], [-3.66, 4.45, 22.79], [-2.27, 2.68, 26.27], [-3.75, 8.36, 26.03], [-3.21, 5.43, 25.37], [1.3, 2.88, 39.35], [-5.01, 7.39, 35.48], [1.35, 2.79, 32.12], [-5.57, 7.25, 28.11], [1.28, 7.34, 39.35], [3.42, 5.9, 35.48], [1.28, 7.33, 31.7], [3.63, 5.48, 26.48], [-2.93, 5.86, 39.35], [-0.79, 4.41, 35.48], [-2.98, 5.94, 31.71], [-0.58, 3.97, 28.41], [-2.94, 10.32, 39.35], [-0.8, 8.87, 35.48], [-3.05, 10.29, 31.43], [-0.96, 8.28, 27.35]], "relaxed_positions_A": [[-4.18, 11.74, 6.73], [-5.47, 6.17, 7.02], [1.4, 6.45, 6.9], [0.52, 4.48, 8.97], [-4.41, 7.52, 8.7], [0.22, 1.63, 8.84], [-4.81, 9.91, 8.83], [-5.49, 4.1, 9.23], [-2.21, 1.81, 8.82], [-2.03, 7.35, 8.56], [-2.57, 4.15, 8.79], [-5.09, 6.59, 10.83], [1.19, 6.66, 10.83], [0.01, 0.02, 11.3], [-2.13, 6.02, 11.26], [-0.51, 3.34, 11.86], [-2.63, 9.28, 11.86], [-4.58, 8.02, 13.81], [0.32, 4.46, 13.81], [-7.08, 6.63, 13.81], [2.67, 4.9, 13.81], [-2.45, 2.07, 13.81], [-5.99, 4.46, 13.81], [-0.76, 6.63, 13.81], [-3.64, 4.9, 13.81], [-0.51, 3.34, 15.76], [-2.63, 9.28, 15.76], [4.19, 5.94, 16.31], [-2.13, 5.94, 16.31], [-5.13, 6.59, 16.86], [1.19, 6.59, 16.86], [0.65, 4.34, 18.81], [-4.35, 7.75, 18.81], [0.18, 1.51, 18.81], [-4.73, 10.11, 18.81], [-5.66, 4.34, 18.81], [-2.22, 1.81, 18.81], [-1.94, 7.46, 18.81], [-2.61, 4.17, 18.81], [-5.24, 6.58, 20.69], [1.18, 6.52, 20.72], [-4.13, 11.84, 21.35], [-1.96, 6.24, 21.46], [0.17, 2.82, 22.5], [-2.86, 9.17, 22.01], [-5.32, 8.13, 23.32], [0.53, 4.16, 24.6], [-6.22, 5.92, 25.26], [2.73, 5.11, 23.67], [-2.55, 1.91, 23.38], [-1.59, 9.54, 24.1], [-0.74, 6.33, 24.31], [-3.71, 4.5, 22.82], [-2.21, 2.6, 26.2], [-3.78, 8.43, 25.95], [-3.22, 5.43, 25.42], [1.32, 2.75, 39.25], [-4.98, 7.25, 35.38], [1.36, 2.76, 31.98], [-5.37, 7.17, 28.19], [1.31, 7.21, 39.25], [3.45, 5.77, 35.38], [1.39, 7.16, 31.52], [3.6, 5.52, 26.56], [-2.9, 5.72, 39.25], [-0.76, 4.28, 35.38], [-2.9, 5.74, 31.74], [-0.56, 3.93, 28.32], [-2.91, 10.18, 39.25], [-0.77, 8.74, 35.38], [-2.97, 10.23, 31.56], [-0.94, 8.32, 27.35]], "largest_force_eV_per_A": 0.058}, "notes_on_the_results": {"warnings": ["Sr₂SnS₄'s bare levels, and so the dipole, are those of its partly filled plane, and may be far from a real surface's. So may the line-up, where the crystals hardly bond.", "The joined cell has rearranged, moving an atom of S in Sr₂SnS₄ by 1.9 Å and an atom of Ra in Ra by 1.5 Å, and another search could end elsewhere.", "The crystals have begun to react or mix, and the values include that. These atoms have lost at least half of their shortest bonds to their own crystal, and are bonded to the other: 1 S of Sr₂SnS₄ (from Sn to Ra)."]}, "run_times": ["structure search with the learned potential PET-MAD and D3 (72 atoms): 159 s on 16 vCPUs (AMD EPYC).", "r²SCAN+rVV10 potentials and edges of a bulk crystal in our DFT code (14 atoms): 10 s on 16 vCPUs (AMD EPYC).", "HSE06 band edges of a bulk crystal in our DFT code (14 atoms): 14 s on 16 vCPUs (AMD EPYC).", "r²SCAN+rVV10 relaxation of a slab in our DFT code, 2 runs (16 to 72 atoms): 45 to 591 s each on 16 vCPUs (AMD EPYC).", "r²SCAN+rVV10 single point of a slab in our DFT code, 2 runs (16 to 72 atoms): 59 to 990 s each on 16 vCPUs (AMD EPYC).", "r²SCAN+rVV10 relaxation of a slab in our DFT code (56 atoms): 55 s on 16 vCPUs (AMD EPYC).", "r²SCAN+rVV10 single point of a slab in our DFT code (56 atoms): 66 s on 16 vCPUs (AMD EPYC)."]}